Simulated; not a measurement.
{"formula": "K5BiO5", "space_group": "C2/c", "property": "orbital make-up of the electronic states", "method": {"name": "r²SCAN, with Löwdin's projections of the states", "program": "our DFT code", "known_error": "In our tests on 61 crystals, our DFT code and VASP agreed within 0.05 eV on a centre and 1 point on a share nine times in ten, but another choice of orbitals often changes a share by 10 to 60% of itself, and typically moves a centre by 0.1 eV, or by 0.3 for an early metal's d and 0.7 for a metal's p."}, "notes": ["Our DFT code projects the states on free atoms' orbitals, made orthogonal by Löwdin's method, and our own script averages over energy, so counts and shares are approximate.", "A shell's centre is the mean energy of the middle 80% of its filled states, over all its element's atoms, and its marks are the means around their 10% and 90% points. Its count includes its share of the bonds, so a formally empty shell has one too.", "What a shell has below the lowest energy that is counted, as in the 2s bands of N, O and F, is left out, so its count can be short.", "Energies are from the valence-band top, and states are counted down to −12 eV, or −17 for K 3p and Bi 6s. A shell may have gaps between its marks, so its centre is a mean and needn't be a level. Weight in a distant band can pull a mark far out, and the centre too.", "The shares of the highest filled and the lowest empty state are means over any states that are degenerate with them. Those within 0.3 eV can differ, since a flatter band nearby can outweigh that state.", "These states are calculated without spin–orbit coupling, which would split Bi 6p.", "The remaining notes are on the crystal's structure and ground state.", "The gap in r²SCAN is typically 20 to 30% too narrow, by our tests."], "caution": "Some of these results are doubtful; see the notes after them.", "structure": {"cell": {"a": 6.968, "b": 11.784, "c": 11.006, "beta": 107.97}, "sites": [["K", "4e", 0, 0.0596, 0.25], ["K", "8f", 0.1031, 0.1385, 0.5396], ["K", "8f", 0.1237, 0.4084, 0.099], ["Bi", "4e", 0, 0.6525, 0.25], ["O", "4e", 0, 0.8289, 0.25], ["O", "8f", 0.1615, 0.3502, 0.6157], ["O", "8f", 0.2252, 0.4418, 0.878]], "relaxed_in": "r²SCAN", "starting_structure": "a guess, made by putting other elements into another crystal's structure, and relaxing or resizing it with learned potentials"}, "values": {"filled_shells": {"K 3p": {"electrons_per_atom": 6.0, "centre_eV": -12.44, "lower_mark_eV": -12.9, "upper_mark_eV": -12.0}, "Bi 6s": {"electrons_per_atom": 1.0, "centre_eV": -7.81, "lower_mark_eV": -7.9, "upper_mark_eV": -7.8}, "Bi 6p": {"electrons_per_atom": 1.2, "centre_eV": -2.8, "lower_mark_eV": -2.9, "upper_mark_eV": -2.7}, "O 2p": {"electrons_per_atom": 5.1, "centre_eV": -0.94, "lower_mark_eV": -2.8, "upper_mark_eV": -0.1}}, "shares_within_0.3_eV_of_the_valence_band_top_percent": {"O 2p": 96, "the rest": 4}, "shares_within_0.3_eV_of_the_conduction_band_bottom_percent": {"O 2p": 42, "Bi 6s": 12, "the rest": 46}, "shares_of_the_highest_filled_state_percent": {"O 2p": 97, "the rest": 3}, "shares_of_the_lowest_empty_state_percent": {"O 2p": 36, "Bi 6s": 10, "the rest": 54}}, "ground_state": {"method": "r²SCAN", "program": "our DFT code", "energy_above_hull_meV_per_atom": 0, "magnetic_order": "none"}, "notes_on_the_results": {"notes": ["The highest energy at which K 3p holds most of the states is −11.88 eV, and the next band begins 4.00 eV above that.", "The rest of the states lies in shells that aren't named, such as most elements' outer s, or in no orbital, as between the atoms. At the conduction-band bottom it is so large that the named shells are a poor description. Most metals' empty p shells aren't projected on, so their neighbours' counts and shares take in part of that weight."]}, "run_times": {"this_property": ["Our DFT code, r²SCAN single point with density of states (22 atoms, 75 k-points, 600-point k-mesh for the density of states): 44 s on 16 vCPUs (AMD EPYC)."]}}